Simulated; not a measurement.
{"material": "P6/mmm YB₂(10-11) on Pn-3m Ag₂O(110)", "family": "metals on semiconductors and insulators", "design": {"substrate": "Ag2O", "film": "YB2", "fit": 1}, "method": "One abrupt interface between two stoichiometric slabs in vacuum, at 0 K, with the film strained to the substrate. Indices are on the axes of each space group's standard setting. Each crystal was relaxed beforehand in r²SCAN+rVV10 in VASP. The learned potential PET-MAD ranked its faces and endings, and with D3 chose the arrangement, and but for magnetic metals and some other magnets set the film's thinning and inner displacements and each slab's far face, which DFT holds as they are. r²SCAN+rVV10 in our DFT code (PAW, 480 eV, dipole correction) relaxed up to 6 Å on each side of the interface, and the same atoms of each slab alone, for up to three pairs of endings. The values are those of the pair with the highest work of separation less the cost of its two cuts, which is the potential's less what the bare slabs gain in DFT. Band edges are those of the unstrained bulk crystals in HSE06, plus any spin–orbit shift from r²SCAN in VASP, lined up by the atoms' potentials in each slab's middle, and followed to the interface along any field there.", "check_against_measurements": {"summary": "The barriers were compared with published measurements on 249 pairs, whatever face was measured and with a pair's two barriers related by its measured gap, and were 0.45 eV off for electrons and 0.53 for holes (root mean square), with the largest misses on wide gaps. Their differences between two substrates under one metal beat predicting none, though for electrons only narrowly without the gaps of over 5 eV, but those between two metals on one substrate didn't: they were 0.44 eV off against 0.38, though 70% of those measured at 0.2 eV or more had the right sign. The works were compared with those of 62 pairs, mostly from liquid drops on ceramics or glass and then raised by 28% (the median by which the solid metals' calculated surface energies exceed their liquids' measured surface tensions), and were 0.76 J/m² too high on average, most of all on nitrides, SiC and diamond, and their differences were worse than predicting none (1.04 against 0.54 J/m²). The dipole is unchecked. Where two metals' barriers were calculated to differ by 0.65 eV or more, the measured difference was typically a third of that, so a ranking of metals is the calculation's, and may not hold in real contacts. The 25 electron barriers that were calculated at 0.6 eV or less, with 1.5 eV or more for holes, were 0.5 eV too low on average. About a fifth of the library was added after this comparison: most of its magnets, ordered alloys and semimetals, every crystal of over 24 atoms, and those with Pr, Nd or a noble gas. Eleven electron barriers with those metals, seven of them Cr's, were then 0.77 eV off, or 0.43 without Cr on BN, which was 2.2 eV too low. Three more were stopped unfinished.", "properties": {"electron barrier": {"bar": "missed, with an error in a change of substrate of 0.63 eV, against a bar of 0.40 and 1.31 for predicting no change", "least_change_taken_as_resolved": "0.65 eV"}, "hole barrier": {"bar": "missed, with an error in a change of substrate of 0.80 eV, against a bar of 0.40 and 1.71 for predicting no change", "least_change_taken_as_resolved": "0.8 eV"}}, "failed": {"a barrier's change between two metals on one substrate": "an error of 0.44 eV, against a bar of 0.40 and 0.38 for predicting no change", "work of separation": "an error in a change of 1.04 J/m², against a bar of 0.45 and 0.54 for predicting no change"}}, "known_limit": "Against measurements of liquid metals on crystals with a gap, this method's works of separation did worse than predicting no change. They are those of ideal, clean faces, and can be many times the measured ones, above all on diamond, SiC and nitrides.", "warnings": ["Nothing tests how far the two crystals would react in time, or whether this interface could be grown. Other faces, endings or oxygen contents can give very different values."], "caution": "Some of these results are doubtful; see the notes after them.", "substrate": {"formula": "Ag2O", "space_group": "Pn-3m", "lattice_lengths_A": [4.729, 4.729, 4.729], "face": "(110)", "cells_in_the_ending": 1, "outer_planes_before_relaxing": "Ag, Ag₂O₂ at 1.7 Å (the cut goes through a plane of Ag₂, and leaves it partly filled, with Ag)", "on_the_relaxed_bare_face": "each element's outermost atom lies at a depth of 0.0 Å for Ag and 0.3 Å for O", "hse06_gap_eV": 1.03, "r2scan_rvv10_gap_without_spin_orbit_coupling_eV": 0.24, "spin_orbit_coupling_included": true, "bare_ionisation_energy_eV": 5.52, "bare_electron_affinity_eV": 4.49}, "film": {"formula": "YB2", "space_group": "P6/mmm", "lattice_lengths_A": [3.296, 3.296, 3.86], "face": "(10-11)", "cells_in_the_ending": 1, "outer_planes_before_relaxing": "B, Y at 0.4 Å, B at 0.8 Å, B at 2.3 Å", "on_the_relaxed_bare_face": "each element's outermost atom lies at a depth of 0.0 Å for Y and 0.0 Å for B", "note": "The lattice lengths are the unstrained crystal's, and the bare levels the strained film's.", "bare_work_function_eV": 3.35}, "fit": "4 cells of YB₂(10-11) on 2 of Ag₂O(110), with [1-210] along [1-10], in 63.2 Å² and 156 atoms; the film is strained by +1.5% and −1.5% in the plane and +0.1% along its normal", "values": {"electron_barrier_eV": 0.08, "hole_barrier_eV": 0.95, "work_of_separation_J_per_m2": 4.46, "shortest_distance_across_A": 1.38, "interface_dipole_eV": -1.22}, "standard_errors": {"electron_barrier_eV": 0.2, "hole_barrier_eV": 0.2, "interface_dipole_eV": 0.2}, "definitions": {"electron_barrier_eV": "The substrate's conduction edge less the Fermi level.", "hole_barrier_eV": "The Fermi level less the substrate's valence edge.", "work_of_separation_J_per_m2": "The energy to part the interface into two relaxed slabs, with the film still strained.", "shortest_distance_across_A": "The shortest distance between an atom of the substrate and one of the film.", "interface_dipole_eV": "How far joining raises the film's levels against the substrate's, from where a common vacuum level puts them.", "standard_errors": "Rough allowances for tied endings, a field in a slab, charge in r²SCAN's bands or a semimetal's gap on the k-mesh. They aren't statistical, and leave out the method's own error."}, "search": ["the learned potential PET-MAD, with D3's dispersion, relaxed 32 placings, and has a work of separation of 4.71 J/m² for this one", "Ag₂O ends, before relaxing and in one cell of its face, in Ag, Ag₂O₂ at 1.7 Å (the cut goes through a plane of Ag₂, and leaves it partly filled, with Ag)", "YB₂ ends, before relaxing and in one cell of its face, in B, Y at 0.4 Å, B at 0.8 Å, B at 2.3 Å"], "other_endings": [], "bonding": "shortest distance across 1.38 Å (B–O, the film's atom first); contacts within 1.17 times their covalent radii and 0.7 Å of both atoms' shortest: B–O 4.7 per nm² at 1.38–1.42 Å, Y–O 1.6 per nm² at 2.15 Å, B–Ag 3.2 per nm² at 2.20–2.65 Å", "structure": {"cell_A": [[0.0, 6.687, 0.0], [-9.457, 0.0, 0.0], [0.0, 0.0, 50.4]], "symbols": "Ag Ag Ag O O Ag Ag Ag Ag O O Ag Ag Ag Ag O O Ag Ag Ag Ag O O Ag Ag Ag Ag O O Ag Ag Ag Ag O O Ag Ag Ag Ag O O Ag Ag Ag Ag O O Ag Ag Ag Ag O O Ag Ag Ag Ag O O Ag Ag Ag Ag O O Ag Ag Ag Ag O O Ag Ag Ag Ag O O Ag Ag Ag Ag O O Ag B Y B B Y B B Y B B Y B B Y B B Y B B Y B B Y B B Y B B Y B B Y B B Y B B Y B B Y B B Y B B Y B B Y B B Y B B Y B B Y B B Y B B Y B B Y B B Y B", "substrate_atoms": 84, "positions_from_the_learned_potential_A": [[-2.58, 0.01, 7.59], [-0.88, 1.83, 8.54], [-0.87, 4.88, 8.52], [-4.64, 0.02, 8.26], [-2.2, 3.36, 8.35], [-3.38, 3.36, 10.01], [-3.72, 0.01, 10.17], [-1.14, 5.02, 11.71], [-1.14, 1.69, 11.71], [-4.64, 3.36, 11.65], [-2.35, 0.01, 11.74], [-3.55, 0.0, 13.39], [-3.55, 3.34, 13.39], [-1.18, 1.67, 15.06], [-1.18, 5.02, 15.06], [-4.73, 0.0, 15.06], [-2.36, 3.34, 15.06], [-3.55, 3.34, 16.73], [-3.55, 0.0, 16.73], [-1.18, 5.02, 18.4], [-1.18, 1.67, 18.4], [-4.73, 3.34, 18.4], [-2.36, 0.0, 18.4], [-3.55, 0.0, 20.08], [-3.55, 3.34, 20.08], [-1.18, 1.67, 21.75], [-1.18, 5.02, 21.75], [-4.73, 0.0, 21.75], [-2.36, 3.34, 21.75], [-3.55, 3.34, 23.42], [-3.55, 0.0, 23.42], [-1.26, 5.1, 25.04], [-1.32, 1.76, 24.9], [-4.82, 3.3, 24.99], [-2.49, 0.07, 25.2], [-4.09, 6.58, 26.73], [-3.32, 3.54, 26.6], [-1.46, 1.81, 27.64], [-0.79, 4.48, 27.89], [-6.78, 0.3, 30.02], [-2.21, 2.03, 30.02], [-3.34, 4.98, 28.93], [-7.31, 0.01, 7.59], [-5.61, 1.83, 8.54], [-5.6, 4.88, 8.52], [-9.36, 0.02, 8.26], [-6.93, 3.36, 8.35], [-8.11, 3.36, 10.01], [-8.45, 0.01, 10.17], [-5.87, 5.02, 11.71], [-5.86, 1.69, 11.71], [-9.37, 3.36, 11.65], [-7.08, 0.01, 11.74], [-8.28, 0.0, 13.39], [-8.28, 3.34, 13.39], [-5.91, 1.67, 15.06], [-5.91, 5.02, 15.06], [0.0, 0.0, 15.06], [-7.09, 3.34, 15.06], [-8.28, 3.34, 16.73], [-8.28, 0.0, 16.73], [-5.91, 5.02, 18.4], [-5.91, 1.67, 18.4], [0.0, 3.34, 18.4], [-7.09, 0.0, 18.4], [-8.28, 0.0, 20.08], [-8.28, 3.34, 20.08], [-5.91, 1.67, 21.75], [-5.91, 5.02, 21.75], [0.0, 0.0, 21.75], [-7.09, 3.34, 21.75], [-8.28, 3.34, 23.42], [-8.28, 0.0, 23.42], [-6.09, 4.96, 24.97], [-6.01, 1.6, 24.92], [-0.06, 3.42, 25.03], [-7.29, 6.66, 25.24], [-8.41, 0.08, 27.05], [-7.98, 3.24, 26.59], [-5.72, 1.96, 27.67], [-5.91, 4.82, 27.77], [-0.43, 6.6, 28.6], [-6.69, 3.76, 30.08], [-8.57, 2.34, 29.07], [-2.67, 2.0, 42.77], [-4.75, 0.33, 42.81], [-2.11, 0.33, 42.27], [-5.64, 2.0, 40.76], [-3.02, 2.0, 40.32], [-5.09, 0.33, 40.03], [-3.99, 0.33, 38.45], [-1.33, 0.33, 38.08], [-3.41, 2.0, 37.69], [-2.31, 2.0, 36.17], [-4.39, 0.33, 35.78], [-1.73, 0.32, 35.4], [-5.36, 2.0, 33.86], [-2.68, 1.99, 33.56], [-4.81, 0.34, 33.1], [-3.65, 0.34, 31.7], [-5.73, 2.01, 31.02], [-3.15, 1.99, 31.04], [-7.4, 3.67, 42.77], [-0.02, 2.0, 42.81], [-6.84, 2.0, 42.27], [-0.91, 3.67, 40.76], [-7.75, 3.67, 40.32], [-0.36, 2.0, 40.03], [-8.71, 2.0, 38.45], [-6.06, 2.0, 38.08], [-8.14, 3.67, 37.69], [-7.03, 3.67, 36.17], [-9.12, 2.0, 35.78], [-6.47, 2.0, 35.4], [-0.62, 3.67, 33.83], [-7.43, 3.67, 33.51], [-0.09, 1.97, 33.04], [-8.43, 1.96, 31.59], [-1.04, 3.66, 31.04], [-7.86, 3.75, 30.92], [-2.67, 5.34, 42.77], [-4.75, 3.67, 42.81], [-2.11, 3.67, 42.27], [-5.64, 5.34, 40.76], [-3.02, 5.34, 40.32], [-5.09, 3.67, 40.03], [-3.99, 3.67, 38.45], [-1.33, 3.67, 38.08], [-3.41, 5.34, 37.69], [-2.31, 5.34, 36.17], [-4.39, 3.67, 35.78], [-1.73, 3.67, 35.4], [-5.36, 5.34, 33.87], [-2.67, 5.35, 33.5], [-4.81, 3.66, 33.11], [-3.66, 3.66, 31.73], [-5.63, 5.39, 31.07], [-3.1, 5.34, 31.08], [-7.4, 0.33, 42.77], [-0.02, 5.34, 42.81], [-6.84, 5.34, 42.27], [-0.91, 0.33, 40.76], [-7.75, 0.33, 40.32], [-0.36, 5.34, 40.03], [-8.71, 5.34, 38.45], [-6.06, 5.34, 38.08], [-8.14, 0.33, 37.69], [-7.03, 0.33, 36.17], [-9.12, 5.34, 35.78], [-6.47, 5.34, 35.4], [-0.61, 0.32, 33.85], [-7.42, 0.33, 33.53], [-0.06, 5.35, 33.08], [-8.41, 5.35, 31.65], [-1.03, 0.24, 30.64], [-7.82, 0.29, 30.97]], "relaxed_positions_A": [[-2.58, 0.01, 7.59], [-0.88, 1.83, 8.54], [-0.87, 4.88, 8.52], [-4.64, 0.02, 8.26], [-2.2, 3.36, 8.35], [-3.38, 3.36, 10.01], [-3.72, 0.01, 10.17], [-1.14, 5.02, 11.71], [-1.14, 1.69, 11.71], [-4.64, 3.36, 11.65], [-2.35, 0.01, 11.74], [-3.55, 0.0, 13.39], [-3.55, 3.34, 13.39], [-1.18, 1.67, 15.06], [-1.18, 5.02, 15.06], [-4.73, 0.0, 15.06], [-2.36, 3.34, 15.06], [-3.55, 3.34, 16.73], [-3.55, 0.0, 16.73], [-1.18, 5.02, 18.4], [-1.18, 1.67, 18.4], [-4.73, 3.34, 18.4], [-2.36, 0.0, 18.4], [-3.55, 0.0, 20.08], [-3.55, 3.34, 20.08], [-1.18, 1.67, 21.75], [-1.18, 5.02, 21.75], [-4.73, 0.0, 21.75], [-2.36, 3.34, 21.75], [-3.55, 3.34, 23.42], [-3.55, 0.0, 23.42], [-1.25, 5.1, 25.02], [-1.28, 1.75, 24.87], [-4.82, 3.31, 25.0], [-2.47, 0.07, 25.17], [-4.05, 6.6, 26.73], [-3.31, 3.5, 26.65], [-1.56, 1.65, 27.62], [-0.79, 4.35, 27.84], [-6.77, 0.34, 30.02], [-2.15, 2.02, 30.04], [-3.26, 5.11, 28.9], [-7.31, 0.01, 7.59], [-5.61, 1.83, 8.54], [-5.6, 4.88, 8.52], [-9.36, 0.02, 8.26], [-6.93, 3.36, 8.35], [-8.11, 3.36, 10.01], [-8.45, 0.01, 10.17], [-5.87, 5.02, 11.71], [-5.86, 1.69, 11.71], [-9.37, 3.36, 11.65], [-7.08, 0.01, 11.74], [-8.28, 0.0, 13.39], [-8.28, 3.34, 13.39], [-5.91, 1.67, 15.06], [-5.91, 5.02, 15.06], [0.0, 0.0, 15.06], [-7.09, 3.34, 15.06], [-8.28, 3.34, 16.73], [-8.28, 0.0, 16.73], [-5.91, 5.02, 18.4], [-5.91, 1.67, 18.4], [0.0, 3.34, 18.4], [-7.09, 0.0, 18.4], [-8.28, 0.0, 20.08], [-8.28, 3.34, 20.08], [-5.91, 1.67, 21.75], [-5.91, 5.02, 21.75], [0.0, 0.0, 21.75], [-7.09, 3.34, 21.75], [-8.28, 3.34, 23.42], [-8.28, 0.0, 23.42], [-6.06, 4.99, 24.92], [-6.01, 1.6, 24.85], [-0.05, 3.42, 25.04], [-7.29, 6.65, 25.23], [-8.48, -0.06, 26.99], [-7.89, 3.28, 26.54], [-5.82, 1.81, 27.65], [-5.8, 4.72, 27.74], [-0.44, 6.52, 28.59], [-6.7, 3.76, 30.08], [-8.55, 2.24, 28.96], [-2.66, 2.02, 42.75], [-4.74, 0.34, 42.79], [-2.1, 0.34, 42.26], [-5.63, 2.01, 40.75], [-3.02, 2.01, 40.3], [-5.08, 0.34, 40.01], [-3.98, 0.34, 38.44], [-1.32, 0.34, 38.06], [-3.41, 2.01, 37.67], [-2.3, 2.01, 36.15], [-4.38, 0.34, 35.76], [-1.72, 0.34, 35.38], [-5.36, 2.02, 33.86], [-2.68, 2.0, 33.53], [-4.8, 0.35, 33.11], [-3.64, 0.33, 31.68], [-5.7, 2.03, 31.01], [-3.12, 1.96, 31.01], [-7.39, 3.69, 42.75], [-0.02, 2.02, 42.79], [-6.83, 2.02, 42.26], [-0.9, 3.69, 40.75], [-7.74, 3.69, 40.3], [-0.35, 2.01, 40.01], [-8.71, 2.01, 38.44], [-6.05, 2.01, 38.06], [-8.13, 3.69, 37.67], [-7.03, 3.69, 36.15], [-9.11, 2.01, 35.76], [-6.46, 2.01, 35.38], [-0.62, 3.68, 33.84], [-7.43, 3.68, 33.5], [-0.07, 2.0, 33.07], [-8.41, 2.0, 31.6], [-1.02, 3.66, 31.02], [-7.84, 3.77, 30.91], [-2.66, 5.36, 42.75], [-4.74, 3.69, 42.79], [-2.1, 3.69, 42.26], [-5.63, 5.36, 40.75], [-3.02, 5.36, 40.3], [-5.08, 3.69, 40.01], [-3.98, 3.69, 38.44], [-1.32, 3.69, 38.06], [-3.41, 5.36, 37.67], [-2.3, 5.36, 36.15], [-4.38, 3.69, 35.76], [-1.73, 3.69, 35.38], [-5.35, 5.35, 33.87], [-2.66, 5.37, 33.5], [-4.8, 3.68, 33.12], [-3.64, 3.69, 31.72], [-5.63, 5.4, 31.03], [-3.1, 5.33, 31.09], [-7.39, 0.34, 42.75], [-0.02, 5.36, 42.79], [-6.83, 5.36, 42.26], [-0.9, 0.34, 40.75], [-7.74, 0.34, 40.3], [-0.35, 5.36, 40.01], [-8.71, 5.36, 38.44], [-6.05, 5.36, 38.06], [-8.13, 0.34, 37.67], [-7.03, 0.34, 36.15], [-9.11, 5.36, 35.76], [-6.46, 5.35, 35.38], [-0.6, 0.34, 33.86], [-7.42, 0.34, 33.51], [-0.06, 5.37, 33.07], [-8.37, 5.37, 31.64], [-1.02, 0.21, 30.63], [-7.82, 0.32, 30.95]], "largest_force_eV_per_A": 0.034}, "notes_on_the_results": {"warnings": ["Ag₂O's bare levels, and so the dipole, are those of its partly filled plane, and may be far from a real surface's. So may the line-up, where the crystals hardly bond.", "The Fermi level has reached r²SCAN's own conduction band, whose carriers hold it back, so the barriers are less sure. The edges are read just behind the relaxed atoms.", "The joined cell has rearranged, moving an atom of O in Ag₂O by 2.6 Å, and another search could end elsewhere.", "The crystals have begun to react or mix, and the values include that. These atoms have lost at least half of their shortest bonds to their own crystal, and are bonded to the other: 3 Ag of Ag₂O (from O to Y), 3 O of Ag₂O (from Ag to B) and 1 Ag of Ag₂O (from O to B).", "Alone, the slab of Ag₂O has rearranged, moving an atom of Ag by 2.1 Å. Its bare levels are that slab's, and the work is measured against it."]}, "run_times": ["structure search with the learned potential PET-MAD and D3 (156 atoms): 414 s on 16 vCPUs (Intel Xeon).", "r²SCAN+rVV10 potentials and edges of a bulk crystal in our DFT code (6 atoms): 4 s on 16 vCPUs (AMD EPYC).", "HSE06 band edges of a bulk crystal in our DFT code (6 atoms): 6 s on 16 vCPUs (AMD EPYC).", "r²SCAN+rVV10 relaxation of a slab in our DFT code, 3 runs (72 to 156 atoms): 81 to 1,188 s each on 16 vCPUs (Intel Xeon).", "r²SCAN+rVV10 single point of a slab in our DFT code (156 atoms): 461 s on 60 vCPUs (Intel Xeon).", "r²SCAN+rVV10 single point of a slab in our DFT code, 2 runs (72 to 84 atoms): 68 to 177 s each on 16 vCPUs (Intel Xeon)."]}